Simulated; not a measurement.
{"material": "amorphous As₂₉Si₁₈S₅₃", "family": "chalcogenide glasses", "design": {"Ge": 0, "As": 29, "Sb": 0, "Si": 18, "Ga": 0, "chalcogens": {"S": 100}}, "nominal_atomic_percent": {"As": 29, "Si": 18, "S": 53.0}, "method": "One small cell of this glass, which a learned potential quenched from the melt. r²SCAN-D3 in the DFT code relaxed the atoms without spin, in a cell whose volume the potential had set, and HSE06 was run on the result. A gap lies between a cell's highest filled and lowest empty levels at Γ. The gap without tail states leaves about four orbitals per hundred atoms out of each band. The formation energy is from the elements' crystals, with no correction. The quench is many orders of magnitude faster than any real melt's, and the glass has no hydrogen or pores, so a deposited film may be denser or lighter. This composition may crystallise or unmix when it is really melted. In tests r²SCAN-D3 lowered the potential's resting cells by 20 to 75 meV/atom, so the potential's structures are approximate.", "check_against_measurements": "None of these values has been checked against measurements.", "atoms_in_the_cell": {"As": 24, "S": 43, "Si": 14}, "shows_crystalline_order": false, "formation_energy_ev_per_atom": -0.333, "r2scan_gap_ev": 1.648, "r2scan_gap_without_tail_states_ev": 2.285, "hse06_gap_ev": 2.169, "hse06_gap_without_tail_states_ev": 2.847, "relaxation": {"converged": true, "steps": 12, "energy_change_ev": -0.755, "largest_force_left_ev_per_angstrom": 0.051}, "structure_from_the_learned_potential": {"cubic_cell_side_angstrom": 13.4, "positions_angstrom": {"As": [[9.915, 7.991, 4.131], [7.474, 10.999, 1.651], [1.552, 6.664, 3.024], [3.889, 12.231, 2.31], [11.615, 3.354, 10.089], [5.651, 9.394, 2.38], [6.186, 13.11, 2.091], [4.72, 1.624, 11.272], [4.527, 6.823, 0.658], [4.748, 10.84, 4.191], [4.187, 10.424, 0.641], [4.029, 4.729, 6.817], [2.059, 7.466, 0.638], [8.139, 5.804, 1.608], [10.39, 6.795, 1.946], [7.747, 7.694, 0.043], [11.076, 1.838, 5.423], [6.608, 0.529, 10.107], [7.406, 2.745, 13.217], [13.39, 4.958, 9.458], [0.922, 8.987, 5.032], [6.687, 12.453, 4.426], [9.05, 4.658, 13.021], [8.534, 1.739, 11.226]], "S": [[5.447, 9.75, 9.797], [13.324, 12.06, 8.192], [4.576, 4.986, 12.669], [8.086, 6.225, 11.731], [10.958, 12.944, 5.522], [2.076, 3.641, 7.216], [5.42, 8.352, 6.838], [11.072, 9.629, 6.987], [8.381, 11.138, 3.709], [7.424, 5.328, 7.097], [4.017, 2.156, 1.55], [10.438, 0.537, 8.789], [10.397, 10.777, 9.935], [12.941, 1.809, 6.754], [8.153, 3.866, 4.308], [7.687, 7.492, 4.365], [1.558, 4.109, 0.724], [4.443, 5.456, 2.482], [8.399, 8.073, 8.755], [13.132, 7.971, 3.381], [1.174, 0.603, 13.393], [8.595, 1.801, 1.552], [13.31, 9.013, 9.759], [5.496, 12.985, 11.814], [11.909, 5.341, 11.096], [2.557, 10.197, 7.703], [11.674, 2.508, 0.208], [9.835, 8.466, 0.528], [4.778, 4.299, 8.924], [10.497, 6.268, 5.506], [7.688, 1.736, 7.156], [11.379, 12.982, 1.611], [3.21, 1.236, 9.602], [2.843, 8.007, 4.321], [1.67, 4.06, 10.69], [0.577, 1.674, 2.934], [10.158, 3.988, 8.456], [7.799, 10.98, 7.433], [2.116, 9.652, 1.098], [9.486, 13.33, 12.187], [2.878, 7.347, 9.205], [5.034, 3.012, 5.713], [0.423, 7.484, 6.697]], "Si": [[12.872, 1.044, 1.214], [1.91, 2.108, 1.323], [11.93, 0.026, 7.355], [8.47, 5.749, 5.29], [9.404, 9.872, 8.285], [7.06, 3.483, 6.1], [1.365, 8.518, 8.28], [4.091, 8.896, 8.404], [12.081, 10.389, 8.691], [3.654, 4.174, 0.983], [2.917, 3.299, 9.134], [6.759, 9.287, 8.188], [9.763, 2.123, 7.507], [10.224, 0.973, 0.471]]}}, "structure_relaxed_by_dft": {"cubic_cell_side_angstrom": 13.4, "positions_angstrom": {"As": [[10.109, 7.921, 4.058], [7.372, 10.611, 1.257], [1.577, 6.528, 2.972], [3.996, 12.189, 2.394], [11.665, 3.537, 9.92], [5.605, 9.223, 2.32], [6.282, 12.85, 1.697], [4.66, 1.827, 11.0], [4.544, 6.844, 0.703], [4.999, 10.749, 4.153], [4.105, 10.413, 0.703], [4.113, 4.972, 6.8], [2.051, 7.42, 0.62], [8.147, 5.768, 1.593], [10.476, 6.534, 1.978], [8.038, 7.518, 13.202], [10.973, 1.927, 5.487], [6.391, 0.235, 10.383], [7.387, 2.602, 0.12], [13.293, 5.241, 9.285], [1.157, 9.106, 4.807], [6.968, 12.331, 4.041], [9.078, 4.393, 13.15], [8.287, 1.5, 11.448]], "S": [[5.329, 9.8, 9.947], [13.248, 12.192, 8.325], [4.592, 4.965, 12.719], [8.157, 5.84, 11.66], [10.9, 13.025, 5.544], [2.06, 4.009, 7.099], [5.514, 8.473, 6.971], [11.0, 9.778, 7.137], [8.572, 11.025, 3.135], [7.29, 5.402, 7.097], [4.037, 2.069, 1.605], [10.308, 0.588, 8.818], [10.471, 10.757, 10.205], [12.868, 1.852, 6.793], [8.227, 3.89, 4.41], [7.861, 7.579, 4.409], [1.579, 3.969, 0.704], [4.403, 5.426, 2.506], [8.401, 8.179, 9.04], [13.245, 8.043, 3.305], [1.309, 0.417, 0.007], [8.738, 1.737, 1.732], [0.0, 9.145, 9.803], [4.824, 13.207, 11.956], [11.808, 5.538, 10.93], [2.616, 10.35, 7.618], [11.77, 2.191, 0.065], [10.161, 8.166, 0.419], [4.717, 4.544, 8.957], [10.561, 6.22, 5.548], [7.575, 1.804, 7.21], [11.456, 12.763, 1.657], [3.14, 1.459, 9.341], [2.945, 7.829, 4.228], [1.561, 4.324, 10.569], [0.55, 1.534, 2.929], [9.976, 4.065, 8.455], [7.796, 11.128, 7.761], [2.056, 9.595, 1.186], [9.329, 13.134, 12.382], [2.811, 7.448, 9.118], [4.957, 3.162, 5.645], [0.341, 7.86, 6.583]], "Si": [[12.947, 0.795, 1.178], [1.929, 1.955, 1.357], [11.845, 0.09, 7.396], [8.495, 5.798, 5.374], [9.416, 9.979, 8.527], [6.985, 3.525, 6.104], [1.354, 8.722, 8.215], [4.062, 9.013, 8.429], [12.075, 10.49, 8.84], [3.684, 4.085, 1.001], [2.812, 3.554, 9.041], [6.766, 9.38, 8.424], [9.662, 2.175, 7.537], [10.254, 0.779, 0.571]]}}, "run_times": ["a learned potential's quench at 0.5 K/ps in LAMMPS, 4 melts to a run, 4 runs (400 atoms): 4,382 to 4,534 s each on 4 vCPUs (Intel Xeon).", "a learned potential's quench of 6 small cells in LAMMPS (83 atoms): 241 s on 4 vCPUs (AMD EPYC).", "r²SCAN-D3 relaxation, 6 runs (81 to 83 atoms): 46 to 438 s each on 16 vCPUs (AMD EPYC, Intel Xeon).", "r²SCAN-D3 single point, 6 runs (81 to 83 atoms): 8 to 34 s each on 16 vCPUs (AMD EPYC, Intel Xeon).", "HSE06 single point, 6 runs (81 to 83 atoms): 20 to 35 s each on 16 vCPUs (AMD EPYC)."]}